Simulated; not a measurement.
{"property": "local vibrational modes of a defect", "host": "monoclinic HfO₂", "formula": "HfO2", "defect": "an interstitial H", "symbol": "H_i", "charge": "-1", "space_group_of_the_host": "P2_1/c", "series": ["Local modes of an interstitial atom in monoclinic HfO₂", "Local modes of H_i in monoclinic HfO₂, by charge", "Local modes of H_i(-1) across hosts"], "method": "Every value is calculated by DFT, and not measured, in the plane-wave PAW program VASP 6.6.1, and is in the meta-GGA r²SCAN unless it's under another method's name. The cell has 96 sites, on the lattice of r²SCAN in our DFT code, with one mean-value k-point, a cutoff of 500 eV and the PAW files H_GW, Hf_sv_GW and O_GW_new. Its charge has a uniform background, and its forces no correction for that. Each run began with a rough one in PBEsol, from neutral atoms, whose mismatch in charge can set off a BRMIX warning there. The form and spin that it starts from were the lowest at this charge in HSE06, in a search of many sites, shapes and spins in our DFT code, on an earlier build, in which this charge is stable for some Fermi levels. That leaves out states whose carrier spreads into the host's bands. Such a search misses a lower form in about 4% of cases. r²SCAN relaxed that start, and moved the light atom (H#1) by ±0.02 Å along three axes. The other force constants began as the perfect supercell's in r²SCAN, with guessed springs for new bonds. Those that a local mode needs were then calculated, by further moves along it, until at least 95% of it lay along calculated moves. That analysis is by our own code. To compare methods, the screened hybrid HSE06 and the GGAs PBEsol and RPBE were each set to relax the defect in that cell, and to move it there along the highest of those modes, up to three (only the highest of a degenerate set), allowing for a small change in their shape. All keep that one lattice. Each method's own would change its values. There is no dispersion term, spin–orbit coupling, temperature or zero-point expansion of the lattice.", "lab_check": "For modes of H, r²SCAN passed a check against 43 measured lines, mostly stretches, in Si, Ge, III–V and II–VI compounds and oxides. Taking the anharmonic fundamental where one is given, it was 3.3% off on average and 12% at worst, and its changes between defects in one host were 15% off, with the right sign in all 61 that were over 3%. Ten of those stretches have only a harmonic value, which was 5% too high on average. With the same anharmonic shifts, HSE06 was about 4% off (mostly too high), PBEsol 6% (mostly too low) and RPBE 3%. Over both H and heavier atoms, 45 isotope shifts were 4.6% off. Most of the measured lines were read in abstracts, reviews and tables, and no mode in a gap of the host's bands was among them.", "known_error": "In 95 defects in oxides, nitrides and other crystals with wide gaps, a cell of about twice this size changed local modes by 0.5% on average and 2.6% at most, but for one that relaxed otherwise. A 2×2×2 k-mesh changed those of about 120 defects by 0.2% on average and 3% at most. Harder PAW files at 950 eV changed 115 defects' modes by 0.5% on average and 7% at most. Moving every atom changed three defects' by at most 0.2%. A mode near a band's edge can count as local in one cell and not in another, and one can be missed if it's weakly localised, above all in a gap, or if it lies mostly on a displaced neighbour. Under 1,000 cm⁻¹ HSE06's values, which come from its forces, are now and then rough. ", "definitions": "A local mode here lies outside the perfect crystal's phonon bands (over 1% above their top, or in a gap and 2.5% clear of them), and has at least 30% of its kinetic energy on the light atoms and their neighbours. The defect's other atoms may have modes of their own, which are given apart, and only where they were calculated and lie over 2% above the bands. The point group is that of the atoms within about 3 Å of the defect, to 0.05 Å. Modes that it makes degenerate are given as one, at their mean, since the cell's shape and its k-points can split them, and can lower the point group too. Wavenumbers are harmonic unless they're called anharmonic, and are for each element's commonest isotope. Whether a mode shows in infrared absorption or Raman scattering isn't calculated. A light atom's force constants and own wavenumbers are with every other atom held, along its three principal axes, and aren't lines of a spectrum. Its quartiles are those of the wavenumbers among which its kinetic energy along that axis is shared once all atoms move. Inside the host's bands these are rough, since they rest mostly on the perfect crystal's force constants, and are no sharp lines. A small v is a vacancy.", "notes": ["PBEsol has no values, as by our test it relaxed to another structure, or put the unpaired electrons elsewhere."], "structure_in_r²SCAN": {"shape": "One H lies between the sites, with 2 Hf at 1.97 to 1.99 Å and 4 O at 2.14 to 2.24 Å.", "point_group": "C1", "atoms_Å": {"H#1": "0.000 0.000 0.000", "Hf#2": "-0.517 0.094 1.898", "Hf#3": "-0.056 -1.920 -0.515", "O#4": "1.307 -0.752 -1.518", "O#5": "-1.871 -1.012 0.424", "O#6": "-1.259 1.659 0.619", "O#7": "0.580 -1.595 1.456", "Hf#8": "-2.270 0.525 -0.997"}, "largest_force_left_eV/Å": 0.009}, "electrons_in_r²SCAN": {"net_spin_μB": 0, "least_gap_within_one_spin_at_the_k_point_eV": 3.73, "energies_of_other_net_spins_above_it_unrelaxed_eV": {"2 μB": 4.06}}, "top_of_the_host's_phonon_bands_in_r²SCAN": "820 cm⁻¹, from the force constants of a perfect cell of 144 sites. Those lack the long-range field of the longest longitudinal optical waves, which may lie higher, or in a gap. Without that field a gap among the optical bands can also close, and a mode in it then isn't listed.", "local_modes": [{"r²SCAN_wavenumber_cm⁻¹": 1538, "degeneracy": 1, "lies": "87% above the host's phonon bands", "shares_of_its_kinetic_energy": {"H#1": 0.98}, "moves_for_a_longest_of_1": {"H#1": "-0.62 0.32 0.72"}, "changes_of_bonds_with_those_moves": {"H#1–Hf#2": -0.87, "H#1–Hf#3": 0.48, "H#1–O#4": 1.02, "H#1–O#5": -0.53, "H#1–O#6": -0.83, "H#1–Hf#8": -0.34}, "isotopes_in_r²SCAN": [{"change": "D in place of H at H#1", "wavenumber_cm⁻¹": 1101, "shift_cm⁻¹": -436.7, "ratio_of_H's_to_D's": 1.397}], "by_method_cm⁻¹": {"r²SCAN": 1538, "HSE06": 1510, "RPBE": 1528}, "methods'_range_as_%_of_their_mean": 1.8}, {"r²SCAN_wavenumber_cm⁻¹": 1400, "degeneracy": 1, "lies": "71% above the host's phonon bands", "shares_of_its_kinetic_energy": {"H#1": 0.97}, "moves_for_a_longest_of_1": {"H#1": "0.17 0.94 -0.29"}, "changes_of_bonds_with_those_moves": {"H#1–Hf#2": 0.28, "H#1–Hf#3": 0.84, "H#1–O#5": 0.66, "H#1–O#6": -0.57, "H#1–O#7": 0.83, "H#1–Hf#8": -0.16}, "isotopes_in_r²SCAN": [{"change": "D in place of H at H#1", "wavenumber_cm⁻¹": 1006, "shift_cm⁻¹": -394.6, "ratio_of_H's_to_D's": 1.392}], "by_method_cm⁻¹": {"r²SCAN": 1400, "HSE06": 1405, "RPBE": 1374}, "methods'_range_as_%_of_their_mean": 2.2}, {"r²SCAN_wavenumber_cm⁻¹": 1006, "degeneracy": 1, "lies": "23% above the host's phonon bands", "shares_of_its_kinetic_energy": {"H#1": 0.8, "O#5": 0.09, "O#7": 0.06}, "moves_for_a_longest_of_1": {"H#1": "0.77 0.05 0.63", "O#5": "-0.05 -0.05 0.05", "O#7": "-0.03 0.06 -0.02"}, "changes_of_bonds_with_those_moves": {"H#1–Hf#2": -0.41, "H#1–Hf#3": 0.24, "H#1–O#5": 0.64, "H#1–O#6": 0.24, "H#1–O#7": -0.63, "H#1–Hf#8": 0.93}, "isotopes_in_r²SCAN": [{"change": "D in place of H at H#1", "no_value": "It then mixes with other modes, or no longer counts as local."}], "by_method_cm⁻¹": {"r²SCAN": 1006, "HSE06": 1006, "RPBE": 968}, "methods'_range_as_%_of_their_mean": 3.9}], "light_atoms_in_r²SCAN": [{"atom": "H#1", "neighbours_Å": {"Hf#2": 1.969, "Hf#3": 1.989, "O#4": 2.139, "O#5": 2.169, "O#6": 2.173, "O#7": 2.236, "Hf#8": 2.535}, "principal_axes": [{"axis": "-0.62 0.31 0.72", "force_constant_eV/Å²": 8.6, "own_wavenumber_cm⁻¹": 1523, "quartiles_cm⁻¹": [1540, 1540, 1540]}, {"axis": "0.16 0.95 -0.27", "force_constant_eV/Å²": 7.11, "own_wavenumber_cm⁻¹": 1385, "quartiles_cm⁻¹": [1400, 1400, 1400]}, {"axis": "0.77 0.06 0.64", "force_constant_eV/Å²": 3.2, "own_wavenumber_cm⁻¹": 928, "quartiles_cm⁻¹": [1010, 1010, 1010]}], "harmonic_zero_point_energy_saved_by_D_meV": 69}], "bonds_by_method_Å": {"mean from H#1 to Hf#2 and Hf#3": {"r²SCAN": 1.979, "HSE06": 1.99, "RPBE": 1.981}}, "host_crystal": {"primitive_cell_Å": ["5.1136 0.0000 -0.0068", "0.0000 5.1816 0.0000", "-0.8647 0.0000 5.2237"], "supercell_matrices": {"96 sites": [[0, 0, -2], [2, 0, 1], [-1, -2, 0]]}}, "run_times": ["r²SCAN relaxation, force constants and local modes, in VASP, in the small cell (97 atoms): 2,360 s on 16 vCPUs (AMD EPYC).", "HSE06 relaxation and displacements, in VASP, in the small cell (97 atoms): 5,503 s on 32 vCPUs (AMD EPYC).", "PBEsol relaxation and displacements, in VASP, in the small cell (97 atoms): 1,204 s on 16 vCPUs (AMD EPYC).", "RPBE relaxation and displacements, in VASP, in the small cell (97 atoms): 1,349 s on 16 vCPUs (AMD EPYC).", "r²SCAN single point at another spin, in VASP, in the small cell (97 atoms): 230 s on 32 vCPUs (AMD EPYC)."]}